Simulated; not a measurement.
{"subject": "Diffusion of Cl along the coincidence interface of Mo(110) with Ru(0001)", "series": ["Solutes and the host's own atoms diffusing along the coincidence interface of Mo(110) with Ru(0001), in which the moving element changes", "Diffusion of Cl along interfaces of Mo (bcc), in which the liner or cap changes"], "method": "Plane-wave PAW r²SCAN, at a cutoff of 450 eV, with no spin–orbit coupling, zero-point energy, tunnelling or entropy. The periodic cell has 154 sites and one defect, 9.5 Å from its images. Its size is fixed, as are the atoms at its second interface, 13.3 Å away through the Mo and 8.7 Å on the other side. The perfect crystal's cell has 128 sites, and meshes that are about as dense. A learned potential proposed the defect's forms and the hops between them, some of several atoms at once, from 4.5 Å into the Mo, where heights are negative, to 1.0 Å beyond the interface. The guest wasn't tried on the sites of the Ru or inside that, where it may lie lower. An optimiser of ours then relaxed on r²SCAN's forces the forms that might be lowest, and the forms and saddles of the lowest routes, aiming at 0.03 eV/Å, on 4 k-points and with a Gaussian smearing of 0.25 eV. Those runs had no spin. It passed by those of the host's hops that the potential, corrected by the case's DFT results, put about 0.3 eV or more under their route's top. Hops in which atoms pass from site to site in a ring round the cell were left out. Each relaxed hop was traced from end to end, in steps that move no atom by more than about 1 Å, so a short one may have no points but its ends and its top. No frequencies were calculated. Each energy is a single point on 24 k-points, with a search for lower electronic states, extrapolated from a smearing of 0.15 eV. There the program solves a few k-points and interpolates to the rest, and the search's trials take a coarser mesh. The other methods are such single points on r²SCAN's deciding structures, on 24 k-points, scaled to their own volume of Mo: PBEsol (390 eV, lengths × 0.9932) and RPBE (390 eV, lengths × 1.008). Lengths, charges and moments are r²SCAN's. A route is a chain of hops that carries Cl on without end, at least partly along the named direction, and its migration barrier is its highest point over that defect's lowest form. A guest and its vacancy or extra atom travel together, within about half the cell's width, so routes on which they part are left out. Each activation energy counts from the lowest state in its own cell, so where the interface binds the mover it can have a higher one than the crystal and still carry more. An activation energy adds the cost of forming that defect from the lowest state of Cl in the same cell, with the host's atoms taken from or given to the perfect crystal.", "known_errors": "In random cases without a gap, a second search, twice as hard and on another potential, changed the easiest direction's value by 0.03 eV on average (2% of the mean value), and by over 0.1 eV in 4 of 32, and the other direction's by 0.02 eV on average (1% of the mean value), and by over 0.1 eV in 3 of 32. In tests, mostly of metals' grain boundaries, a new search in a cell of about twice the area changed the easiest direction's value by 0.15 eV on average (8% of the mean value), and by over 0.1 eV in 7 of 12, and the other direction's by 0.13 eV on average (6% of the mean value), and by over 0.1 eV in 3 of 11. One ordered boundary or interface at 0 K isn't a real one, which is more disordered and has many routes.", "lab_check": "This sort missed its lab check, of activation energies along wires' interfaces. Differences between liners or caps were off by 0.39 eV, or 128% of their measured size. Real liners and caps are often amorphous, and ours are crystals.", "clean_interface": {"method": "r²SCAN", "surface_cells_of_wire_and_partner": [15, 16], "angle_between_their_shortest_lattice_vectors_deg": 24.7, "wire_strain_percent": 0, "partner_principal_strains_percent": [3.0, 0.9], "wire_thickness_A": 13.3, "partner_thickness_A": 8.6, "wire_atoms_in_a_full_layer": 15, "wire_atoms_added_at_the_interface": 0, "wires_outer_layers": [{"atoms": 15, "spacing_from_the_partners_first_layer_A": 2.27}], "pairs_across_the_interface": {"Mo-Ru": {"shortest_A": 2.43, "within_3.6_A": {"pairs_per_nm2": 51.3, "mean_A": 2.94}}}, "work_of_separation_J_m2": 4.95, "work_of_parting_one_layer_within_the_wire_J_m2": 5.99, "found_by": "learned potentials' searches over translations and the number of the wire's atoms, with the lowest forms relaxed in r²SCAN. The orientation and termination were chosen, and the interface was kept sharp."}, "in_the_perfect_crystal": [{"defect": "Cl on a site", "searched": {"PET-MAD": {"starts": 5, "forms": 1}, "r²SCAN": {"forms": 1}}, "forms": [{"form": "A", "Cl": {"neighbours_A": {"Mo": [2.49, 2.49, 2.49, 2.49]}, "next_atom_beyond_those_A": 2.77, "Voronoi_volume_A3": 15.7, "from_the_nearest_Mo_site_A": 0.47, "Bader_charge_e": -0.8}, "over_the_lowest_form_eV": {"r²SCAN": 0.0}}], "lowest_form_over_the_lowest_state_of_Cl_here_eV": {"r²SCAN": 0.0, "PBEsol": 0.0, "RPBE": 0.0}}, {"defect": "Cl in place of Mo, with one Mo vacancy", "not_calculated": "The learned potential put this defect's forms, and any routes that it found, over 1 eV above another's."}, {"defect": "Cl as an interstitial, or on a site beside an interstitial Mo atom", "searched": {"PET-MAD": {"starts": 42, "forms": 2, "paths": 99}, "r²SCAN": {"forms": 2, "paths": 4, "further_tops_looked_at": 4}}, "forms": [{"form": "A", "Cl": {"neighbours_A": {"Mo": [2.17, 2.17, 2.17, 2.17]}, "next_atom_beyond_those_A": 2.86, "Voronoi_volume_A3": 12.3, "from_the_nearest_Mo_site_A": 1.76, "Bader_charge_e": -0.99}, "over_the_lowest_form_eV": {"r²SCAN": 0.0}}], "lowest_form_over_the_lowest_state_of_Cl_here_eV": {"r²SCAN": 2.98, "PBEsol": 3.1, "RPBE": 2.92}, "main_hops": [{"hop": 1, "between_forms": ["A", "A"], "atoms_that_move_A": [["Cl", 1.11]], "Cl_at_the_top": {"neighbours_A": {"Mo": [2.15, 2.15, 2.17, 2.38, 2.4]}, "next_atom_beyond_those_A": 2.9, "Voronoi_volume_A3": 12.5, "Bader_charge_e": -0.99}, "top_over_its_two_ends_eV": {"r²SCAN": [0.09, 0.09]}, "top_over_the_lowest_form_eV": {"r²SCAN": 0.09}}], "lowest_route_in_any_direction": {"hops_in_a_repeat": 3, "repeat_A": 2.74, "highest_hop": 1, "migration_barrier_eV": {"r²SCAN": 0.09, "PBEsol": 0.06, "RPBE": 0.08}}}], "at_the_interface": [{"defect": "Cl on a site", "searched": {"PET-MAD": {"starts": 34, "forms": 19}, "r²SCAN": {"forms": 3}}, "forms": [{"form": "A", "Cl": {"height_A": -1.26, "neighbours_A": {"Mo": [2.49, 2.49, 2.56, 2.66], "Ru": [2.5]}, "next_atom_beyond_those_A": 2.93, "Voronoi_volume_A3": 15.9, "from_the_nearest_Mo_site_A": 0.3, "Bader_charge_e": -0.76}, "over_the_lowest_form_eV": {"r²SCAN": 0.0}}], "lowest_form_over_the_lowest_state_of_Cl_here_eV": {"r²SCAN": 0.0, "PBEsol": 0.0, "RPBE": 0.0}}, {"defect": "Cl in place of Mo, with one Mo vacancy", "searched": {"PET-MAD": {"starts": 292, "forms": 209, "paths": 453}, "r²SCAN": {"forms": 9, "paths": 5, "further_tops_looked_at": 3}}, "forms": [{"form": "A", "Cl": {"height_A": -1.17, "neighbours_A": {"Mo": [2.54, 2.55, 2.59, 2.78], "Ru": [2.66, 2.69]}, "next_atom_beyond_those_A": 3.24, "Voronoi_volume_A3": 18.8, "from_the_nearest_Mo_site_A": 1.35, "Bader_charge_e": -0.7}, "emptiest_Mo_site_before_it_was_emptied": {"height_A": -1.12, "neighbours_A": {"Ru": [2.46, 2.98, 3.12], "Mo": [2.67, 2.7, 2.75, 2.75, 2.75, 2.77, 3.08, 3.14, 3.19]}, "next_atom_beyond_those_A": 3.23, "Voronoi_volume_A3": 15.7}, "nearest_atom_to_that_site_now_A": 1.4, "Cl_to_that_A": 1.4, "over_the_lowest_form_eV": {"r²SCAN": 0.0}}, {"form": "B", "Cl": {"height_A": -0.8, "neighbours_A": {"Ru": [2.4, 2.48, 2.8], "Mo": [2.4, 2.42, 2.55]}, "next_atom_beyond_those_A": 3.43, "Voronoi_volume_A3": 17.7, "from_the_nearest_Mo_site_A": 1.6, "Bader_charge_e": -0.7}, "emptiest_Mo_site_before_it_was_emptied": {"height_A": -1.14, "neighbours_A": {"Ru": [2.43], "Mo": [2.65, 2.69, 2.75, 2.75, 2.76, 2.82, 3.04, 3.1]}, "next_atom_beyond_those_A": 3.19, "Voronoi_volume_A3": 15.9}, "nearest_atom_to_that_site_now_A": 1.68, "Cl_to_that_A": 1.68, "over_the_lowest_form_eV": {"r²SCAN": 0.53}}, {"form": "C", "Cl": {"height_A": -1.27, "neighbours_A": {"Ru": [2.47], "Mo": [2.5, 2.5, 2.51, 2.72]}, "next_atom_beyond_those_A": 3.37, "Voronoi_volume_A3": 19.0, "from_the_nearest_Mo_site_A": 1.35, "Bader_charge_e": -0.71}, "emptiest_Mo_site_before_it_was_emptied": {"height_A": -1.13, "neighbours_A": {"Ru": [2.57, 2.77, 2.97], "Mo": [2.72, 2.72, 2.72, 2.75, 2.75, 2.76, 3.04, 3.14, 3.16, 3.21]}, "next_atom_beyond_those_A": 3.71, "Voronoi_volume_A3": 15.5}, "nearest_atom_to_that_site_now_A": 1.37, "Cl_to_that_A": 1.37, "over_the_lowest_form_eV": {"r²SCAN": 0.58}}], "lowest_form_over_the_lowest_state_of_Cl_here_eV": {"r²SCAN": 1.22, "PBEsol": 1.43, "RPBE": 1.09}, "main_hops": [{"hop": 1, "between_forms": ["one that isn't listed", "C"], "atoms_that_move_A": [["Mo", 2.86], ["Cl", 1.43]], "Cl_at_the_top": {"height_A": -1.32, "neighbours_A": {"Mo": [2.43, 2.44, 2.47, 2.67, 2.88], "Ru": [2.47]}, "next_atom_beyond_those_A": 3.08, "Voronoi_volume_A3": 16.0, "Bader_charge_e": -0.76}, "top_over_the_lowest_form_eV": {"r²SCAN": 2.1}}, {"hop": 2, "between_forms": ["B", "C"], "atoms_that_move_A": [["Mo", 2.93], ["Cl", 1.46]], "Cl_at_the_top": {"height_A": -1.46, "neighbours_A": {"Mo": [2.4, 2.42, 2.47, 2.61, 2.67], "Ru": [2.71]}, "next_atom_beyond_those_A": 3.07, "Voronoi_volume_A3": 15.8, "Bader_charge_e": -0.81}, "top_over_its_two_ends_eV": {"r²SCAN": [1.6, 1.55]}, "top_over_the_lowest_form_eV": {"r²SCAN": 2.13}}], "lowest_route_along_[-111]": {"hops_in_a_repeat": 20, "repeat_A": {"[-111]": 5.46, "[1-12]": 7.72}, "highest_hop": 2, "migration_barrier_eV": {"r²SCAN": 2.13, "PBEsol": 1.97, "RPBE": 1.97}}, "lowest_route_along_[1-12]": {"hops_in_a_repeat": 20, "repeat_A": {"[-111]": 5.46, "[1-12]": 7.72}, "highest_hop": 2, "migration_barrier_eV": {"r²SCAN": 2.13, "PBEsol": 1.97, "RPBE": 1.97}}}, {"defect": "Cl as an interstitial, or on a site beside an interstitial Mo atom", "searched": {"PET-MAD": {"starts": 314, "forms": 88, "paths": 597}, "r²SCAN": {"forms": 13, "paths": 7, "further_tops_looked_at": 14}}, "forms": [{"form": "A", "Cl": {"height_A": 0.29, "neighbours_A": {"Ru": [2.16, 2.17, 2.18], "Mo": [2.3, 2.4, 2.56]}, "next_atom_beyond_those_A": 2.99, "Voronoi_volume_A3": 12.0, "from_the_nearest_Mo_site_A": 1.93, "Bader_charge_e": -0.76}, "over_the_lowest_form_eV": {"r²SCAN": 0.0}}, {"form": "B", "Cl": {"height_A": 0.24, "neighbours_A": {"Ru": [2.15, 2.15, 2.2], "Mo": [2.25, 2.44]}, "next_atom_beyond_those_A": 2.74, "Voronoi_volume_A3": 11.8, "from_the_nearest_Mo_site_A": 1.74, "Bader_charge_e": -0.79}, "over_the_lowest_form_eV": {"r²SCAN": 0.07}}, {"form": "C", "Cl": {"height_A": 0.28, "neighbours_A": {"Ru": [2.14, 2.15, 2.16], "Mo": [2.25, 2.34]}, "next_atom_beyond_those_A": 2.82, "Voronoi_volume_A3": 11.9, "from_the_nearest_Mo_site_A": 1.78, "Bader_charge_e": -0.76}, "over_the_lowest_form_eV": {"r²SCAN": 0.11}}, {"form": "D", "Cl": {"height_A": 0.3, "neighbours_A": {"Ru": [2.11, 2.14, 2.19], "Mo": [2.21, 2.4]}, "next_atom_beyond_those_A": 2.93, "Voronoi_volume_A3": 12.0, "from_the_nearest_Mo_site_A": 1.64, "Bader_charge_e": -0.75}, "over_the_lowest_form_eV": {"r²SCAN": 0.7}}], "lowest_form_over_the_lowest_state_of_Cl_here_eV": {"r²SCAN": 1.6, "PBEsol": 1.75, "RPBE": 1.8}, "main_hops": [{"hop": 1, "between_forms": ["C", "D"], "atoms_that_move_A": [["Cl", 2.62]], "Cl_at_the_top": {"height_A": -0.3, "neighbours_A": {"Ru": [2.11, 2.37], "Mo": [2.19, 2.2, 2.35]}, "next_atom_beyond_those_A": 2.94, "Voronoi_volume_A3": 12.2, "Bader_charge_e": -0.84}, "top_over_its_two_ends_eV": {"r²SCAN": [1.23, 0.64]}, "top_over_the_lowest_form_eV": {"r²SCAN": 1.35}}], "lowest_route_along_[-111]": {"hops_in_a_repeat": 12, "repeat_A": {"[-111]": 11.82, "[1-12]": 2.57}, "highest_hop": 1, "migration_barrier_eV": {"r²SCAN": 1.35, "PBEsol": 1.28, "RPBE": 1.13}}, "lowest_route_along_[1-12]": {"hops_in_a_repeat": 12, "repeat_A": {"[-111]": 11.82, "[1-12]": 2.57}, "highest_hop": 1, "migration_barrier_eV": {"r²SCAN": 1.35, "PBEsol": 1.28, "RPBE": 1.13}}}], "result": {"in the perfect crystal": {"carried_in_r²SCAN_by": "Cl as an interstitial, or on a site beside an interstitial Mo atom", "activation_energy_eV": {"r²SCAN": 3.07, "PBEsol": 3.16, "RPBE": 2.99}}, "along [-111]": {"carried_in_r²SCAN_by": "Cl as an interstitial, or on a site beside an interstitial Mo atom", "activation_energy_eV": {"r²SCAN": 2.95, "PBEsol": 3.03, "RPBE": 2.93}}, "along [1-12]": {"carried_in_r²SCAN_by": "Cl as an interstitial, or on a site beside an interstitial Mo atom", "activation_energy_eV": {"r²SCAN": 2.95, "PBEsol": 3.03, "RPBE": 2.93}}, "segregation_energy_eV_negative_if_bound": {"r²SCAN": -1.38, "PBEsol": -1.18, "RPBE": -1.19}, "easiest_top_over_the_lowest_state_in_the_perfect_crystal_eV": {"r²SCAN": 1.57, "PBEsol": 1.86, "RPBE": 1.74}, "easiest_direction_less_the_perfect_crystal_eV": {"r²SCAN": -0.12, "PBEsol": -0.13, "RPBE": -0.06}, "agreement": "The methods agree on the sign. In r²SCAN, PBEsol and RPBE the activation energy is lower along the interface. They span 0.07 eV, or 54% of the largest.", "with_the_segregation_energy_counted": {"about": "That difference plus the segregation energy is the change in the activation energy of the flux of Cl, while it's dilute and in equilibrium with the perfect crystal. A strongly bound one soon fills its sites, and then gains less.", "easiest_direction_less_the_perfect_crystal_eV": {"r²SCAN": -1.5, "PBEsol": -1.31, "RPBE": -1.25}, "agreement": "The methods agree on the sign. In r²SCAN, PBEsol and RPBE that flux has a lower activation energy along the interface. They span 0.25 eV, or 17% of the largest."}, "log10_rates": {"about": "The common logarithm of (kT/h) exp(−E/kT), per second, with that activation energy as E. The prefactor is assumed, and entropies and correlation are left out, so it may be off by a few powers of ten.", "at_100_C": {"easiest direction": {"r²SCAN": -27.0, "PBEsol": -28.0, "RPBE": -26.7, "spread": 1.3}, "perfect crystal": {"r²SCAN": -28.6, "PBEsol": -29.8, "RPBE": -27.5, "spread": 2.3}}, "at_400_C": {"easiest direction": {"r²SCAN": -8.9, "PBEsol": -9.5, "RPBE": -8.8, "spread": 0.7}, "perfect crystal": {"r²SCAN": -9.8, "PBEsol": -10.5, "RPBE": -9.2, "spread": 1.3}}}}, "structures": {"of": "Cl as an interstitial, or on a site beside an interstitial Mo atom, at the interface, relaxed in r²SCAN", "cell_A": [[-5.4571, -7.7175, 0.0], [11.8238, -2.5725, 0.0], [-0.0549, -0.0776, 21.9907]], "interface_at_z_A": 11.0, "symbols": "Ru Ru Ru Ru Ru Ru Ru Ru Ru Ru Ru Ru Ru Ru Ru Ru Mo Mo Mo Mo Mo Mo Mo Mo Mo Mo Mo Mo Mo Mo Mo Ru Ru Ru Ru Ru Ru Ru Ru Ru Ru Ru Ru Ru Ru Ru Ru Ru Ru Ru Ru Ru Ru Ru Ru Ru Ru Ru Ru Ru Ru Ru Ru Ru Ru Ru Ru Ru Ru Ru Ru Ru Ru Ru Ru Ru Ru Ru Ru Mo Mo Mo Mo Mo Mo Mo Mo Mo Mo Mo Mo Mo Mo Mo Mo Mo Mo Mo Mo Mo Mo Mo Mo Mo Mo Mo Mo Mo Mo Mo Mo Mo Mo Mo Mo Mo Mo Mo Mo Mo Mo Mo Mo Mo Mo Mo Mo Mo Mo Mo Mo Mo Mo Mo Mo Mo Mo Mo Mo Mo Mo Mo Mo Mo Mo Mo Mo Mo Mo Mo Mo Mo Mo Mo Cl", "lowest_form_A": [[-4.12, 8.64, 18.44], [-11.72, 2.64, 18.4], [0.66, 8.27, 18.49], [-7.13, 1.98, 18.39], [-9.25, 3.71, 18.49], [0.15, 2.76, 18.44], [-2.31, 1.55, 18.52], [-4.58, 3.24, 18.42], [-6.79, 4.8, 18.42], [2.68, 3.8, 18.52], [-1.99, 4.21, 18.43], [-4.28, 6.01, 18.56], [-6.74, 7.57, 18.43], [3.0, 6.54, 18.44], [0.48, 5.59, 18.4], [-1.85, 7.04, 18.44], [-9.6, 2.37, 20.7], [1.36, 2.37, 20.7], [-6.78, 2.48, 20.73], [-7.78, 4.97, 20.73], [3.18, 4.98, 20.74], [-4.1, 2.36, 20.73], [-5.05, 4.92, 20.72], [-5.85, 7.53, 20.72], [4.89, 7.47, 20.71], [-1.38, 2.41, 20.74], [-2.33, 5.04, 20.72], [-3.19, 7.56, 20.73], [0.4, 4.86, 20.71], [-0.48, 7.5, 20.7], [2.23, 7.55, 20.7], [-2.67, 8.33, 12.15], [-10.15, 2.43, 12.14], [2.23, 7.94, 12.03], [-5.55, 1.92, 12.17], [-7.66, 3.35, 12.17], [1.68, 2.52, 12.01], [-0.74, 1.53, 12.16], [-3.05, 2.88, 12.17], [-5.14, 4.63, 12.08], [-7.45, 5.82, 12.17], [-0.67, 4.25, 12.22], [-2.79, 5.71, 12.16], [-5.1, 7.37, 12.11], [-7.06, 9.25, 12.18], [1.64, 5.28, 12.16], [-0.26, 6.95, 12.11], [-4.17, 8.65, 14.26], [0.03, 0.07, 14.28], [0.67, 8.2, 14.26], [-7.11, 1.98, 14.26], [-9.3, 3.71, 14.26], [0.18, 2.76, 14.26], [-2.31, 1.54, 14.29], [-4.58, 3.19, 14.26], [-6.78, 4.73, 14.29], [2.68, 3.81, 14.24], [-2.13, 4.28, 14.3], [-4.35, 5.95, 14.28], [-6.65, 7.51, 14.22], [2.93, 6.56, 14.21], [0.37, 5.49, 14.3], [-1.86, 7.01, 14.27], [-2.58, 8.44, 16.32], [-10.19, 2.41, 16.31], [2.25, 7.97, 16.31], [-5.5, 1.91, 16.35], [-7.73, 3.49, 16.34], [1.78, 2.55, 16.31], [-0.73, 1.46, 16.35], [-3.01, 2.98, 16.36], [-5.21, 4.67, 16.33], [-7.55, 6.22, 16.34], [-0.48, 4.19, 16.36], [-2.76, 5.73, 16.36], [-5.08, 7.37, 16.33], [4.54, 6.44, 16.32], [2.05, 5.27, 16.33], [-0.27, 6.96, 16.33], [-4.96, 8.91, 0.94], [0.49, 1.18, 0.94], [-2.22, 8.91, 0.94], [-8.6, 3.76, 0.94], [2.31, 3.75, 0.94], [-4.96, 1.18, 0.94], [-5.86, 3.76, 0.97], [-6.77, 6.33, 0.95], [4.13, 6.33, 0.95], [-2.24, 1.18, 0.95], [-3.14, 3.77, 0.95], [-4.05, 6.34, 0.96], [-0.41, 3.75, 0.96], [-1.32, 6.33, 0.94], [1.4, 6.32, 0.94], [-5.85, 7.63, 3.16], [5.06, 7.63, 3.15], [-3.12, 7.63, 3.16], [-9.49, 2.48, 3.16], [1.42, 2.48, 3.16], [-0.41, 7.63, 3.17], [-6.76, 2.48, 3.16], [-7.68, 5.05, 3.16], [3.24, 5.05, 3.16], [2.32, 7.63, 3.16], [-4.04, 2.48, 3.16], [-4.94, 5.06, 3.17], [-1.32, 2.49, 3.16], [-2.22, 5.06, 3.17], [0.5, 5.05, 3.16], [-6.74, 6.35, 5.38], [4.16, 6.35, 5.36], [-4.02, 6.35, 5.39], [-4.93, 8.92, 5.38], [0.52, 1.21, 5.37], [-1.3, 6.35, 5.39], [-2.21, 8.93, 5.4], [-8.57, 3.78, 5.38], [2.34, 3.77, 5.37], [1.42, 6.36, 5.38], [-4.95, 1.21, 5.38], [-5.84, 3.78, 5.39], [-2.21, 1.21, 5.37], [-3.11, 3.78, 5.4], [-0.39, 3.78, 5.39], [-7.64, 5.07, 7.6], [3.25, 5.07, 7.54], [-4.91, 5.07, 7.61], [-5.81, 7.65, 7.58], [5.1, 7.68, 7.53], [-2.19, 5.08, 7.63], [-3.1, 7.65, 7.63], [-9.47, 2.5, 7.62], [1.45, 2.5, 7.58], [0.52, 5.08, 7.6], [-0.38, 7.65, 7.62], [-6.74, 2.5, 7.61], [2.32, 7.68, 7.55], [-4.01, 2.51, 7.62], [-1.29, 2.51, 7.61], [-8.62, 3.79, 9.87], [2.32, 3.75, 9.74], [-5.86, 3.74, 9.84], [-6.62, 6.33, 9.75], [4.15, 6.49, 9.56], [-3.09, 3.86, 9.88], [-4.01, 6.36, 9.87], [-4.92, 8.92, 9.86], [0.52, 1.18, 9.85], [-0.31, 3.72, 9.86], [-1.31, 6.33, 9.88], [-2.14, 9.02, 9.86], [1.4, 6.42, 9.8], [-4.9, 1.19, 9.84], [-2.18, 1.26, 9.84], [3.61, 5.06, 11.28]], "top_of_the_easiest_route_A": [[-4.12, 8.64, 18.44], [-11.72, 2.64, 18.4], [0.66, 8.27, 18.49], [-7.13, 1.98, 18.39], [-9.25, 3.71, 18.49], [0.15, 2.76, 18.44], [-2.31, 1.55, 18.52], [-4.58, 3.24, 18.42], [-6.79, 4.8, 18.42], [2.68, 3.8, 18.52], [-1.99, 4.21, 18.43], [-4.28, 6.01, 18.56], [-6.74, 7.57, 18.43], [3.0, 6.54, 18.44], [0.48, 5.59, 18.4], [-1.85, 7.04, 18.44], [-9.6, 2.37, 20.7], [1.36, 2.37, 20.7], [-6.78, 2.48, 20.73], [-7.78, 4.97, 20.73], [3.18, 4.98, 20.74], [-4.1, 2.36, 20.73], [-5.05, 4.92, 20.72], [-5.85, 7.53, 20.72], [4.89, 7.47, 20.71], [-1.38, 2.41, 20.74], [-2.33, 5.04, 20.72], [-3.19, 7.56, 20.73], [0.4, 4.86, 20.71], [-0.48, 7.5, 20.7], [2.23, 7.55, 20.7], [-2.49, 8.39, 12.2], [-10.12, 2.4, 12.06], [2.64, 7.97, 12.42], [-5.52, 2.05, 12.11], [-7.61, 3.49, 12.15], [1.84, 2.5, 12.09], [-0.63, 1.5, 12.16], [-2.85, 2.99, 12.17], [-5.17, 4.68, 12.03], [-7.54, 6.22, 12.19], [-0.34, 4.25, 12.19], [-2.65, 5.71, 12.11], [-4.99, 7.39, 12.13], [-7.05, 8.96, 12.14], [2.17, 5.24, 12.18], [-0.24, 6.9, 12.14], [-4.09, 8.66, 14.25], [0.08, 0.02, 14.24], [0.71, 8.24, 14.26], [-7.02, 2.04, 14.24], [-9.26, 3.69, 14.26], [0.28, 2.75, 14.27], [-2.21, 1.65, 14.38], [-4.51, 3.22, 14.21], [-6.76, 4.81, 14.24], [2.74, 3.82, 14.3], [-2.0, 4.31, 14.26], [-4.26, 5.95, 14.26], [-6.56, 7.52, 14.26], [3.09, 6.49, 14.33], [0.54, 5.52, 14.26], [-1.78, 7.02, 14.26], [-2.52, 8.45, 16.31], [-10.17, 2.4, 16.3], [2.29, 7.99, 16.34], [-5.46, 1.94, 16.33], [-7.69, 3.51, 16.33], [1.82, 2.53, 16.34], [-0.65, 1.44, 16.36], [-2.99, 3.04, 16.38], [-5.18, 4.68, 16.29], [-7.5, 6.22, 16.36], [-0.41, 4.21, 16.34], [-2.71, 5.74, 16.34], [-5.01, 7.36, 16.34], [4.63, 6.44, 16.35], [2.08, 5.26, 16.37], [-0.22, 6.96, 16.31], [-5.02, 8.89, 0.94], [0.43, 1.15, 0.94], [-2.28, 8.89, 0.94], [-8.66, 3.73, 0.93], [2.25, 3.73, 0.94], [-5.02, 1.16, 0.93], [-5.92, 3.74, 0.96], [-6.83, 6.31, 0.95], [4.07, 6.3, 0.95], [-2.29, 1.15, 0.94], [-3.2, 3.74, 0.95], [-4.11, 6.31, 0.96], [-0.47, 3.73, 0.95], [-1.37, 6.31, 0.94], [1.34, 6.3, 0.94], [-5.97, 7.58, 3.16], [4.94, 7.57, 3.15], [-3.24, 7.58, 3.15], [-9.61, 2.43, 3.15], [1.3, 2.43, 3.15], [-0.51, 7.58, 3.16], [-6.88, 2.44, 3.15], [-7.79, 5.01, 3.15], [3.13, 5.0, 3.16], [2.22, 7.57, 3.16], [-4.14, 2.43, 3.15], [-5.06, 5.01, 3.16], [-1.42, 2.43, 3.16], [-2.33, 5.01, 3.15], [0.4, 5.0, 3.15], [-6.92, 6.29, 5.38], [3.99, 6.28, 5.39], [-4.19, 6.29, 5.37], [-5.11, 8.86, 5.37], [0.36, 1.12, 5.38], [-1.46, 6.28, 5.36], [-2.38, 8.86, 5.36], [-8.75, 3.72, 5.35], [2.18, 3.7, 5.37], [1.27, 6.28, 5.37], [-5.11, 1.13, 5.36], [-6.01, 3.72, 5.36], [-2.38, 1.12, 5.38], [-3.28, 3.71, 5.37], [-0.56, 3.69, 5.34], [-7.85, 4.99, 7.58], [3.05, 4.97, 7.6], [-5.13, 5.01, 7.58], [-6.04, 7.57, 7.59], [4.85, 7.54, 7.62], [-2.42, 4.97, 7.6], [-3.32, 7.58, 7.58], [-9.68, 2.41, 7.59], [1.24, 2.38, 7.6], [0.28, 4.91, 7.52], [-0.61, 7.53, 7.57], [-7.0, 2.45, 7.5], [2.13, 7.53, 7.59], [-4.22, 2.43, 7.56], [-1.5, 2.39, 7.56], [-8.79, 3.67, 9.83], [2.24, 3.61, 9.86], [-6.11, 3.73, 9.81], [-6.88, 6.32, 9.84], [3.88, 6.21, 9.82], [-3.4, 3.76, 9.85], [-4.24, 6.27, 9.85], [-5.18, 8.82, 9.83], [0.38, 1.08, 9.85], [-0.7, 3.53, 9.87], [-1.61, 6.28, 9.81], [-2.45, 8.94, 9.82], [0.98, 5.74, 9.77], [-5.35, 1.28, 9.57], [-2.26, 1.32, 9.86], [1.46, 7.68, 10.69]]}, "run_times": ["search for forms and paths on the learned potential PET-MAD, 22 runs (127 to 155 atoms): 3 to 2,077 s each on 8 vCPUs (AMD EPYC, Intel Xeon).", "search for forms and paths on the learned potential PET-MAD, 2 runs (153 to 155 atoms): 2,662 to 5,813 s each on 16 vCPUs (AMD EPYC).", "r²SCAN relaxations of forms, paths and saddles in the DFT code, 55 runs (128 to 155 atoms): 185 to 6,482 s each on 8 vCPUs (AMD EPYC, AMD EPYC 9755, Intel Xeon, Intel Xeon 6975P-C).", "r²SCAN single point, with a search for lower electronic states, in the DFT code, 11 runs (153 to 155 atoms): 58 to 66 s each on one H100.", "PBEsol stresses of the perfect crystal, for its lattice, in the DFT code (1 atoms): 5 s on 16 vCPUs (AMD EPYC).", "PBEsol single point, with a search for lower electronic states, in the DFT code, 7 runs (153 to 155 atoms): 27 to 31 s each on one H100.", "RPBE stresses of the perfect crystal, for its lattice, in the DFT code (1 atoms): 4 s on 16 vCPUs (AMD EPYC).", "RPBE single point, with a search for lower electronic states, in the DFT code, 7 runs (153 to 155 atoms): 28 to 31 s each on one H100.", "r²SCAN single point, with a search for lower electronic states, in the DFT code (154 atoms): 64 s on one H200.", "r²SCAN single point, with a search for lower electronic states, in the DFT code, 4 runs (128 to 129 atoms): 265 to 464 s each on 16 vCPUs (AMD EPYC, Intel Xeon).", "PBEsol single point, with a search for lower electronic states, in the DFT code, 3 runs (128 to 129 atoms): 278 to 486 s each on 16 vCPUs (Intel Xeon).", "RPBE single point, with a search for lower electronic states, in the DFT code, 3 runs (128 to 129 atoms): 209 to 418 s each on 16 vCPUs (AMD EPYC, Intel Xeon, Intel Xeon 6975P-C).", "PBEsol single point, with a search for lower electronic states, in the DFT code (128 atoms): 24 s on one H200.", "RPBE single point, with a search for lower electronic states, in the DFT code (128 atoms): 18 s on one H200."]}